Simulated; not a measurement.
{"material": "Fddd TiSi₂(111) on P-4m2 AlInP₂(100) [zincblende (110)]", "family": "metals on semiconductors and insulators", "design": {"substrate": "AlInP2", "film": "TiSi2", "fit": 1}, "method": "One abrupt interface between two stoichiometric slabs in vacuum, at 0 K, with the film strained to the substrate. Indices are on the axes of each space group's standard setting. Each crystal was relaxed beforehand in r²SCAN+rVV10 in VASP. The learned potential PET-MAD ranked its faces and endings, and with D3 chose the arrangement, and but for magnetic metals and some other magnets set the film's thinning and inner displacements and each slab's far face, which DFT holds as they are. r²SCAN+rVV10 in our DFT code (PAW, 480 eV, dipole correction) relaxed up to 6 Å on each side of the interface, and the same atoms of each slab alone, for up to three pairs of endings. The values are those of the pair with the highest work of separation less the cost of its two cuts, which is the potential's less what the bare slabs gain in DFT. Band edges are those of the unstrained bulk crystals in HSE06, plus any spin–orbit shift from r²SCAN in VASP, lined up by the atoms' potentials in each slab's middle, and followed to the interface along any field there.", "check_against_measurements": {"summary": "The barriers were compared with published measurements on 249 pairs, whatever face was measured and with a pair's two barriers related by its measured gap, and were 0.45 eV off for electrons and 0.53 for holes (root mean square), with the largest misses on wide gaps. Their differences between two substrates under one metal beat predicting none, though for electrons only narrowly without the gaps of over 5 eV, but those between two metals on one substrate didn't: they were 0.44 eV off against 0.38, though 70% of those measured at 0.2 eV or more had the right sign. The works were compared with those of 62 pairs, mostly from liquid drops on ceramics or glass and then raised by 28% (the median by which the solid metals' calculated surface energies exceed their liquids' measured surface tensions), and were 0.76 J/m² too high on average, most of all on nitrides, SiC and diamond, and their differences were worse than predicting none (1.04 against 0.54 J/m²). The dipole is unchecked. Where two metals' barriers were calculated to differ by 0.65 eV or more, the measured difference was typically a third of that, so a ranking of metals is the calculation's, and may not hold in real contacts. The 25 electron barriers that were calculated at 0.6 eV or less, with 1.5 eV or more for holes, were 0.5 eV too low on average. About a fifth of the library was added after this comparison: most of its magnets, ordered alloys and semimetals, every crystal of over 24 atoms, and those with Pr, Nd or a noble gas. Eleven electron barriers with those metals, seven of them Cr's, were then 0.77 eV off, or 0.43 without Cr on BN, which was 2.2 eV too low. Three more were stopped unfinished.", "properties": {"electron barrier": {"bar": "missed, with an error in a change of substrate of 0.63 eV, against a bar of 0.40 and 1.31 for predicting no change", "least_change_taken_as_resolved": "0.65 eV"}, "hole barrier": {"bar": "missed, with an error in a change of substrate of 0.80 eV, against a bar of 0.40 and 1.71 for predicting no change", "least_change_taken_as_resolved": "0.8 eV"}}, "failed": {"a barrier's change between two metals on one substrate": "an error of 0.44 eV, against a bar of 0.40 and 0.38 for predicting no change", "work of separation": "an error in a change of 1.04 J/m², against a bar of 0.45 and 0.54 for predicting no change"}}, "known_limit": "Against measurements of liquid metals on crystals with a gap, this method's works of separation did worse than predicting no change. They are those of ideal, clean faces, and can be many times the measured ones, above all on diamond, SiC and nitrides.", "warnings": ["Under this face, AlInP₂'s ordered cell has planes with unlike shares of In and Al, where a random alloy's are alike. So its bare levels and the values belong to this ordering and ending, and needn't be the alloy's.", "AlInP₂ is a small ordered cell, which stands for a crystal whose mixed atoms are usually disordered. Its gap and band edges may differ from a random one's by a few tenths of an eV.", "Nothing tests how far the two crystals would react in time, or whether this interface could be grown. Other faces, endings or oxygen contents can give very different values."], "caution": "Some of these results are doubtful; see the notes after them.", "substrate": {"formula": "AlInP2", "space_group": "P-4m2", "lattice_lengths_A": [4.0, 4.0, 5.688], "face": "(100)", "cells_in_the_ending": 1, "outer_planes_before_relaxing": "AlP, InP at 2.0 Å", "on_the_relaxed_bare_face": "each element's outermost atom lies at a depth of 0.0 Å for P, 0.7 Å for Al and 2.1 Å for In", "hse06_gap_eV": 2.19, "r2scan_rvv10_gap_without_spin_orbit_coupling_eV": 1.84, "spin_orbit_coupling_included": true, "bare_ionisation_energy_eV": 5.94, "bare_electron_affinity_eV": 3.76}, "film": {"formula": "TiSi2", "space_group": "Fddd", "lattice_lengths_A": [4.777, 8.226, 8.508], "face": "(111)", "cells_in_the_ending": 1, "outer_planes_before_relaxing": "Si, Si at 0.9 Å, Ti at 1.3 Å, Ti at 2.2 Å (the cut goes through a plane of Si₂, and leaves it partly filled, with Si)", "on_the_relaxed_bare_face": "each element's outermost atom lies at a depth of 0.0 Å for Si and 1.0 Å for Ti", "note": "The lattice lengths are the unstrained crystal's, and the bare levels the strained film's.", "bare_work_function_eV": 4.62}, "fit": "4 cells of TiSi₂(111) on 4 of AlInP₂(100), with [1-21] along [021], in 91.0 Å² and 176 atoms; the film is strained by +4.3% and −3.0% in the plane and −0.1% along its normal", "values": {"electron_barrier_eV": 0.86, "hole_barrier_eV": 1.32, "work_of_separation_J_per_m2": 1.23, "shortest_distance_across_A": 2.26, "interface_dipole_eV": -0.01}, "standard_errors": {}, "definitions": {"electron_barrier_eV": "The substrate's conduction edge less the Fermi level.", "hole_barrier_eV": "The Fermi level less the substrate's valence edge.", "work_of_separation_J_per_m2": "The energy to part the interface into two relaxed slabs, with the film still strained.", "shortest_distance_across_A": "The shortest distance between an atom of the substrate and one of the film.", "interface_dipole_eV": "How far joining raises the film's levels against the substrate's, from where a common vacuum level puts them."}, "search": ["the learned potential PET-MAD, with D3's dispersion, relaxed 32 placings of 2 pairs of endings, and has a work of separation of 1.50 J/m² for this one", "AlInP₂ ends, before relaxing and in one cell of its face, in AlP, InP at 2.0 Å", "TiSi₂ ends, before relaxing and in one cell of its face, in Si, Si at 0.9 Å, Ti at 1.3 Å, Ti at 2.2 Å (the cut goes through a plane of Si₂, and leaves it partly filled, with Si)", "AlInP₂'s indices are on its ordered cell's axes, and its (100) is the (110) face of its parent zincblende"], "other_endings": ["in the same DFT with AlInP₂ ending in InP, AlP at 2.0 Å, which ranks 0.16 J/m² behind: electron barrier 0.85 eV, hole barrier 1.33 eV, dipole +0.17 eV and work of separation 1.08 J/m², with a bare ionisation energy of 5.78 eV for AlInP₂ and Si–P nearest across (its joined cell's furthest atom, of Si, moved 2.46 Å; less sure, for a rearranged joined cell and a rearranged bare slab)"], "bonding": "shortest distance across 2.26 Å (Si–P, the film's atom first); contacts within 1.17 times their covalent radii and 0.7 Å of both atoms' shortest: Si–P 4.4 per nm² at 2.26–2.46 Å, Si–Al 6.6 per nm² at 2.43–2.66 Å, Ti–P 5.5 per nm² at 2.49–3.09 Å, Ti–Al 4.4 per nm² at 2.82–3.07 Å, Si–In 1.1 per nm² at 2.94 Å", "structure": {"cell_A": [[7.999, 5.688, 0.0], [-7.999, 5.688, 0.0], [0.0, 0.0, 48.0]], "symbols": "In P Al P In P Al P In P Al P In P Al P In P Al P In P Al P In P Al P In P Al P In P Al P In P Al P In P Al P In P Al P In P Al P In P Al P In P Al P In P Al P In P Al P In P Al P In P Al P In P Al P Si Si Ti Ti Si Si Si Si Ti Ti Si Si Si Si Ti Ti Si Si Si Si Ti Ti Si Si Si Si Ti Ti Si Si Si Si Ti Ti Si Si Si Si Ti Ti Si Si Si Si Ti Ti Si Si Si Si Ti Ti Si Si Si Si Ti Ti Si Si Si Si Ti Ti Si Si Si Si Ti Ti Si Si Si Si Ti Ti Si Si Si Si Ti Ti Si Si Si Si Ti Ti Si Si Si Si Ti Ti Si Si", "substrate_atoms": 80, "positions_from_the_learned_potential_A": [[-4.01, 5.27, 7.9], [-2.0, 9.63, 7.32], [-2.0, 8.51, 9.41], [-4.0, 7.22, 9.46], [-4.0, 5.67, 11.5], [-2.0, 9.79, 11.45], [-2.0, 8.53, 13.46], [-4.0, 7.24, 13.46], [-4.0, 5.69, 15.46], [-2.0, 9.83, 15.46], [-2.0, 8.53, 17.46], [-4.0, 7.24, 17.46], [-4.0, 5.69, 19.46], [-2.0, 9.83, 19.46], [-1.96, 8.53, 21.41], [-4.0, 7.28, 21.42], [-4.05, 5.68, 23.36], [-1.87, 9.85, 23.37], [-1.71, 8.37, 25.2], [-3.85, 7.39, 25.3], [-0.01, 10.95, 7.9], [1.99, 3.94, 7.32], [2.0, 2.82, 9.41], [-0.0, 1.53, 9.46], [0.0, 11.36, 11.5], [2.0, 4.11, 11.45], [2.0, 2.84, 13.46], [0.0, 1.55, 13.46], [0.0, 0.0, 15.46], [2.0, 4.14, 15.46], [2.0, 2.84, 17.46], [0.0, 1.55, 17.46], [0.0, 0.0, 19.46], [2.0, 4.14, 19.46], [1.98, 2.82, 21.38], [-0.02, 1.56, 21.49], [0.06, 0.11, 23.56], [1.98, 4.11, 23.32], [2.11, 3.07, 25.42], [0.7, 1.13, 25.83], [-0.01, 5.27, 7.9], [1.99, 9.63, 7.32], [2.0, 8.51, 9.41], [-0.0, 7.22, 9.46], [0.0, 5.67, 11.5], [2.0, 9.79, 11.45], [2.0, 8.53, 13.46], [0.0, 7.24, 13.46], [-0.0, 5.69, 15.46], [2.0, 9.83, 15.46], [2.0, 8.53, 17.46], [0.0, 7.24, 17.46], [-0.0, 5.69, 19.46], [2.0, 9.83, 19.46], [2.01, 8.51, 21.45], [0.01, 7.22, 21.5], [0.01, 5.65, 23.51], [1.96, 9.82, 23.42], [1.69, 8.67, 25.5], [0.11, 6.91, 25.76], [3.99, 5.27, 7.9], [-2.0, 3.94, 7.32], [-2.0, 2.82, 9.41], [4.0, 7.22, 9.46], [4.0, 5.67, 11.5], [-2.0, 4.11, 11.45], [-2.0, 2.84, 13.46], [4.0, 7.24, 13.46], [4.0, 5.69, 15.46], [-2.0, 4.14, 15.46], [-2.0, 2.84, 17.46], [4.0, 7.24, 17.46], [4.0, 5.69, 19.46], [-2.0, 4.14, 19.46], [-2.03, 2.83, 21.46], [4.0, 7.19, 21.56], [4.03, 5.59, 23.61], [-2.03, 4.19, 23.41], [-2.51, 3.5, 25.63], [3.79, 7.52, 25.67], [-4.98, 7.19, 40.68], [-3.28, 3.91, 40.09], [0.42, 6.25, 39.76], [-2.73, 6.32, 38.96], [-1.14, 4.31, 38.34], [-4.3, 4.37, 37.6], [-0.66, 6.77, 37.37], [-3.76, 6.8, 36.38], [-2.22, 4.81, 36.07], [0.61, 6.3, 35.16], [-1.81, 7.16, 34.83], [-0.98, 4.35, 33.89], [-3.32, 5.34, 33.66], [-0.48, 6.79, 32.71], [-2.9, 7.65, 32.39], [-2.09, 4.87, 31.47], [-4.54, 5.73, 31.19], [-1.66, 7.16, 30.18], [0.02, 5.32, 29.98], [-3.25, 5.31, 29.16], [-1.6, 3.36, 28.68], [-2.85, 7.81, 27.81], [-1.33, 5.78, 27.7], [-3.63, 5.59, 26.69], [-0.98, 4.34, 40.68], [0.72, 1.07, 40.09], [4.42, 3.41, 39.76], [1.27, 3.47, 38.96], [-5.14, 7.16, 38.34], [-0.3, 1.53, 37.6], [3.34, 3.93, 37.37], [0.24, 3.95, 36.38], [1.78, 1.97, 36.07], [4.61, 3.45, 35.16], [2.19, 4.32, 34.83], [-4.98, 7.19, 33.89], [0.68, 2.49, 33.66], [3.52, 3.94, 32.71], [1.1, 4.81, 32.39], [1.9, 2.02, 31.47], [-0.51, 2.9, 31.17], [2.32, 4.33, 30.21], [-3.95, 8.17, 30.07], [0.75, 2.47, 29.08], [-5.59, 6.2, 28.65], [1.2, 4.9, 27.69], [2.8, 3.01, 27.95], [-0.28, 3.07, 26.51], [1.02, 8.61, 40.68], [2.72, 5.34, 40.09], [-1.58, 1.99, 39.76], [3.27, 7.74, 38.96], [4.86, 5.74, 38.34], [1.7, 5.79, 37.6], [-2.66, 2.51, 37.37], [2.24, 8.22, 36.38], [3.78, 6.23, 36.07], [-1.39, 2.03, 35.16], [-3.81, 2.9, 34.83], [5.02, 5.77, 33.89], [2.68, 6.76, 33.66], [-2.48, 2.52, 32.71], [3.1, 9.07, 32.39], [3.89, 6.29, 31.44], [1.47, 7.16, 31.12], [-3.67, 2.91, 30.2], [6.04, 6.76, 30.04], [2.74, 6.8, 28.99], [4.4, 4.85, 28.83], [-4.73, 3.51, 27.77], [4.8, 7.16, 27.75], [3.51, 5.13, 26.43], [5.02, 5.76, 40.68], [-1.28, 8.18, 40.09], [-5.58, 4.83, 39.76], [-0.73, 10.58, 38.96], [0.86, 8.58, 38.34], [-2.3, 8.64, 37.6], [-6.66, 5.35, 37.37], [6.24, 5.37, 36.38], [-0.22, 9.08, 36.07], [-5.39, 4.88, 35.16], [-7.81, 5.74, 34.83], [1.02, 8.62, 33.89], [-1.32, 9.6, 33.66], [-6.48, 5.37, 32.71], [7.1, 6.23, 32.39], [-0.08, 9.13, 31.46], [5.51, 4.32, 31.17], [-7.65, 5.74, 30.19], [1.98, 9.57, 29.96], [-1.16, 9.61, 29.04], [0.36, 7.6, 28.62], [-0.72, 0.64, 27.8], [0.87, 10.01, 27.55], [5.83, 4.52, 26.76]], "relaxed_positions_A": [[-4.01, 5.27, 7.9], [-2.0, 9.63, 7.32], [-2.0, 8.51, 9.41], [-4.0, 7.22, 9.46], [-4.0, 5.67, 11.5], [-2.0, 9.79, 11.45], [-2.0, 8.53, 13.46], [-4.0, 7.24, 13.46], [-4.0, 5.69, 15.46], [-2.0, 9.83, 15.46], [-2.0, 8.53, 17.46], [-4.0, 7.24, 17.46], [-4.0, 5.69, 19.46], [-2.0, 9.83, 19.46], [-1.97, 8.53, 21.41], [-4.01, 7.28, 21.42], [-4.05, 5.71, 23.36], [-1.88, 9.83, 23.36], [-1.73, 8.36, 25.21], [-3.89, 7.4, 25.32], [-0.01, 10.95, 7.9], [1.99, 3.94, 7.32], [2.0, 2.82, 9.41], [-0.0, 1.53, 9.46], [0.0, 11.36, 11.5], [2.0, 4.11, 11.45], [2.0, 2.84, 13.46], [0.0, 1.55, 13.46], [0.0, 0.0, 15.46], [2.0, 4.14, 15.46], [2.0, 2.84, 17.46], [0.0, 1.55, 17.46], [0.0, 0.0, 19.46], [2.0, 4.14, 19.46], [1.97, 2.83, 21.4], [-0.04, 1.57, 21.47], [0.03, 0.1, 23.53], [1.97, 4.11, 23.35], [2.07, 3.06, 25.45], [0.61, 1.17, 25.78], [-0.01, 5.27, 7.9], [1.99, 9.63, 7.32], [2.0, 8.51, 9.41], [-0.0, 7.22, 9.46], [0.0, 5.67, 11.5], [2.0, 9.79, 11.45], [2.0, 8.53, 13.46], [0.0, 7.24, 13.46], [0.0, 5.69, 15.46], [2.0, 9.83, 15.46], [2.0, 8.53, 17.46], [0.0, 7.24, 17.46], [0.0, 5.69, 19.46], [2.0, 9.83, 19.46], [2.0, 8.52, 21.47], [0.01, 7.22, 21.49], [-0.0, 5.66, 23.5], [1.96, 9.84, 23.45], [1.73, 8.66, 25.52], [0.12, 6.93, 25.71], [3.99, 5.27, 7.9], [-2.0, 3.94, 7.32], [-2.0, 2.82, 9.41], [4.0, 7.22, 9.46], [4.0, 5.67, 11.5], [-2.0, 4.11, 11.45], [-2.0, 2.84, 13.46], [4.0, 7.24, 13.46], [4.0, 5.69, 15.46], [-2.0, 4.14, 15.46], [-2.0, 2.84, 17.46], [4.0, 7.24, 17.46], [4.0, 5.69, 19.46], [-2.0, 4.14, 19.46], [-2.05, 2.84, 21.47], [3.99, 7.18, 21.56], [4.02, 5.57, 23.6], [-2.06, 4.19, 23.43], [-2.55, 3.54, 25.68], [3.8, 7.49, 25.68], [-4.94, 7.15, 40.76], [-3.23, 3.88, 40.16], [0.46, 6.22, 39.84], [-2.68, 6.28, 39.03], [-1.09, 4.28, 38.42], [-4.25, 4.34, 37.67], [-0.62, 6.74, 37.45], [-3.71, 6.76, 36.46], [-2.17, 4.78, 36.15], [0.65, 6.26, 35.24], [-1.76, 7.13, 34.91], [-0.93, 4.31, 33.97], [-3.27, 5.3, 33.74], [-0.44, 6.75, 32.79], [-2.86, 7.61, 32.47], [-2.04, 4.83, 31.53], [-4.47, 5.71, 31.27], [-1.59, 7.17, 30.28], [0.05, 5.3, 30.04], [-3.24, 5.29, 29.22], [-1.6, 3.39, 28.73], [-2.85, 7.79, 27.83], [-1.33, 5.8, 27.77], [-3.7, 5.59, 26.77], [-0.94, 4.3, 40.76], [0.77, 1.03, 40.16], [4.46, 3.37, 39.84], [1.32, 3.44, 39.03], [-5.09, 7.12, 38.42], [-0.25, 1.49, 37.67], [3.38, 3.89, 37.45], [0.29, 3.91, 36.46], [1.83, 1.93, 36.15], [4.65, 3.42, 35.24], [2.24, 4.28, 34.91], [-4.93, 7.16, 33.97], [0.73, 2.46, 33.74], [3.56, 3.91, 32.79], [1.14, 4.77, 32.47], [1.94, 2.0, 31.53], [-0.46, 2.87, 31.24], [2.36, 4.34, 30.29], [-3.94, 8.13, 30.13], [0.75, 2.46, 29.1], [-5.58, 6.22, 28.71], [1.2, 4.91, 27.71], [2.8, 3.02, 28.01], [-0.32, 3.08, 26.53], [1.06, 8.57, 40.76], [2.77, 5.3, 40.16], [-1.54, 1.95, 39.84], [3.32, 7.7, 39.03], [4.91, 5.7, 38.42], [1.75, 5.76, 37.67], [-2.62, 2.47, 37.45], [2.29, 8.18, 36.46], [3.83, 6.2, 36.15], [-1.35, 2.0, 35.24], [-3.76, 2.86, 34.91], [5.06, 5.73, 33.97], [2.73, 6.72, 33.74], [-2.44, 2.49, 32.79], [3.14, 9.04, 32.47], [3.93, 6.25, 31.51], [1.53, 7.14, 31.18], [-3.64, 2.9, 30.26], [6.05, 6.73, 30.08], [2.75, 6.78, 29.0], [4.41, 4.84, 28.89], [-4.73, 3.48, 27.82], [4.86, 7.16, 27.75], [3.49, 5.18, 26.47], [5.06, 5.73, 40.76], [-1.23, 8.14, 40.16], [-5.54, 4.79, 39.84], [-0.68, 10.55, 39.03], [0.91, 8.54, 38.42], [-2.25, 8.6, 37.67], [-6.62, 5.32, 37.45], [6.29, 5.34, 36.46], [-0.17, 9.04, 36.15], [-5.35, 4.84, 35.24], [-7.76, 5.7, 34.91], [1.07, 8.58, 33.97], [-1.27, 9.57, 33.74], [-6.44, 5.33, 32.79], [7.14, 6.19, 32.47], [-0.04, 9.11, 31.53], [5.56, 4.28, 31.22], [-7.6, 5.73, 30.26], [2.0, 9.54, 30.02], [-1.17, 9.57, 29.01], [0.39, 7.62, 28.71], [-0.69, 0.64, 27.84], [0.9, 10.03, 27.6], [5.8, 4.55, 26.76]], "largest_force_eV_per_A": 0.022}, "notes_on_the_results": {"warnings": ["The joined cell has rearranged, moving an atom of Si in TiSi₂ by 2.7 Å, and another search could end elsewhere.", "Alone, the slab of TiSi₂ has rearranged, moving an atom of Si by 1.3 Å. Its bare levels are that slab's, and the work is measured against it."]}, "run_times": ["structure search with the learned potential PET-MAD and D3 (176 atoms): 369 s on 16 vCPUs (AMD EPYC).", "r²SCAN+rVV10 potentials and edges of a bulk crystal in our DFT code (4 atoms): 5 s on 16 vCPUs (AMD EPYC).", "HSE06 band edges of a bulk crystal in our DFT code (4 atoms): 7 s on 16 vCPUs (AMD EPYC).", "r²SCAN+rVV10 relaxation of a slab in our DFT code, 5 runs (80 to 176 atoms): 57 to 615 s each on 16 vCPUs (Intel Xeon).", "r²SCAN+rVV10 single point of a slab in our DFT code, 5 runs (80 to 176 atoms): 80 to 553 s each on 16 vCPUs (Intel Xeon)."]}